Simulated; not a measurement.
{"material": "amorphous Si₃₉La₃₀Ta₂₂Ti₉ oxide", "family": "silicate, aluminate and oxynitride glasses", "design": {"Al": 0, "Mg": 0, "Sr": 0, "La": 30, "Y": 0, "Sc": 0, "Ta": 22, "Ti": 9, "nitrogen": 0}, "nominal_atomic_percent": {"Si": 13.18, "La": 10.13, "Ta": 7.43, "Ti": 3.04, "O": 66.22}, "method": "One small cell of this glass, which a learned potential quenched from the melt. r²SCAN in the DFT code relaxed the atoms without spin, in a cell whose volume the potential had set, and HSE06 was run on the result. A gap lies between a cell's highest filled and lowest empty levels at Γ, so tail and defect states count. The formation energy is from the elements' crystals and O₂ and N₂ molecules, with no correction. The quench is many orders of magnitude faster than any real melt's, and the glass has no hydrogen or pores, so a deposited film may be denser or lighter. This composition may crystallise or unmix when it is really melted.", "check_against_measurements": "None of these values has been checked against measurements.", "atoms_in_the_cell": {"La": 8, "O": 53, "Si": 11, "Ta": 6, "Ti": 2}, "shows_crystalline_order": false, "formation_energy_ev_per_atom": -3.19, "r2scan_gap_ev": 3.333, "hse06_gap_ev": 4.609, "relaxation": {"converged": true, "steps": 9, "energy_change_ev": -0.22, "largest_force_left_ev_per_angstrom": 0.036}, "structure_from_the_learned_potential": {"cubic_cell_side_angstrom": 10.518, "positions_angstrom": {"La": [[5.86, 1.074, 1.207], [7.016, 2.999, 8.285], [3.078, 4.017, 3.599], [2.666, 10.488, 4.97], [7.89, 5.611, 1.812], [9.639, 9.585, 1.862], [9.567, 7.489, 4.994], [0.064, 4.102, 8.9]], "O": [[0.668, 0.808, 5.482], [2.781, 5.416, 5.552], [7.752, 7.784, 0.955], [0.561, 0.559, 0.913], [1.094, 9.045, 8.716], [8.204, 5.038, 8.649], [7.294, 3.376, 1.1], [6.246, 9.053, 5.249], [0.579, 4.05, 4.02], [9.502, 2.464, 6.881], [9.871, 3.092, 1.717], [4.058, 1.978, 4.467], [6.587, 1.301, 6.368], [5.348, 6.2, 5.877], [8.966, 2.602, 9.763], [1.816, 5.963, 1.79], [7.955, 6.571, 6.492], [3.803, 2.825, 1.361], [8.271, 0.958, 1.305], [8.634, 5.203, 4.246], [1.88, 3.17, 10.397], [8.902, 10.407, 6.485], [8.646, 9.479, 4.008], [3.521, 0.192, 1.5], [9.086, 9.221, 9.815], [2.83, 10.342, 7.167], [7.499, 3.764, 5.945], [9.99, 7.041, 2.595], [2.828, 4.133, 8.376], [2.558, 0.641, 9.647], [9.447, 2.241, 4.124], [6.488, 9.855, 10.308], [4.02, 5.435, 0.532], [1.558, 2.077, 2.798], [3.508, 8.034, 5.296], [0.481, 0.887, 8.083], [4.905, 3.5, 6.484], [7.238, 7.612, 8.851], [3.368, 8.016, 1.053], [4.084, 6.36, 3.029], [5.228, 4.859, 8.775], [9.794, 7.099, 8.429], [0.476, 7.799, 0.311], [6.654, 1.117, 3.835], [3.135, 6.768, 7.573], [4.582, 9.109, 3.107], [5.16, 2.439, 9.736], [10.0, 5.426, 0.487], [5.884, 4.105, 3.988], [1.07, 7.614, 5.866], [6.73, 6.763, 3.735], [10.369, 4.886, 6.593], [1.878, 9.261, 2.973]], "Si": [[0.105, 2.753, 3.117], [0.33, 6.495, 1.323], [10.38, 8.296, 9.383], [8.231, 6.549, 8.104], [8.632, 2.459, 0.829], [3.24, 9.232, 2.137], [2.506, 6.978, 6.083], [3.37, 6.485, 1.575], [10.139, 0.941, 6.684], [1.813, 10.479, 8.379], [7.5, 8.642, 10.109]], "Ta": [[4.126, 5.082, 7.263], [5.811, 2.434, 5.015], [5.184, 7.757, 4.367], [3.846, 3.765, 10.073], [9.492, 3.825, 5.392], [2.126, 1.481, 0.812]], "Ti": [[7.507, 10.427, 5.137], [6.858, 5.36, 5.1]]}}, "structure_relaxed_by_dft": {"cubic_cell_side_angstrom": 10.518, "positions_angstrom": {"La": [[5.861, 1.075, 1.208], [6.982, 2.98, 8.263], [3.111, 4.051, 3.624], [2.635, 10.452, 4.993], [7.92, 5.599, 1.801], [9.651, 9.569, 1.888], [9.594, 7.391, 5.009], [0.047, 4.058, 8.866]], "O": [[0.651, 0.76, 5.481], [2.796, 5.419, 5.564], [7.75, 7.789, 0.991], [0.511, 0.628, 0.922], [1.045, 9.034, 8.694], [8.229, 4.998, 8.622], [7.309, 3.351, 1.072], [6.231, 9.077, 5.261], [0.569, 4.091, 3.99], [9.54, 2.498, 6.863], [9.875, 3.096, 1.707], [4.061, 1.968, 4.518], [6.531, 1.325, 6.402], [5.346, 6.253, 5.829], [8.987, 2.563, 9.752], [1.847, 5.995, 1.728], [7.929, 6.561, 6.506], [3.845, 2.84, 1.367], [8.271, 0.95, 1.328], [8.619, 5.203, 4.228], [1.924, 3.151, 10.412], [8.86, 10.465, 6.495], [8.635, 9.458, 4.032], [3.514, 0.209, 1.531], [9.046, 9.215, 9.811], [2.801, 10.31, 7.183], [7.527, 3.756, 5.899], [10.01, 7.01, 2.578], [2.845, 4.124, 8.392], [2.512, 0.596, 9.671], [9.498, 2.238, 4.117], [6.461, 9.829, 10.341], [4.076, 5.446, 0.553], [1.587, 2.126, 2.775], [3.509, 8.026, 5.292], [0.478, 0.903, 8.075], [4.951, 3.604, 6.469], [7.217, 7.546, 8.91], [3.41, 8.043, 1.028], [4.09, 6.389, 3.024], [5.243, 4.885, 8.817], [9.765, 7.096, 8.427], [0.446, 7.826, 0.31], [6.691, 1.122, 3.86], [3.146, 6.78, 7.573], [4.556, 9.107, 3.124], [5.141, 2.435, 9.706], [10.035, 5.416, 0.456], [5.853, 4.102, 3.978], [1.088, 7.642, 5.861], [6.724, 6.752, 3.743], [10.395, 4.932, 6.522], [1.841, 9.244, 2.916]], "Si": [[0.127, 2.775, 3.097], [0.348, 6.503, 1.292], [10.335, 8.298, 9.375], [8.212, 6.527, 8.108], [8.65, 2.44, 0.822], [3.233, 9.233, 2.131], [2.513, 6.976, 6.079], [3.406, 6.519, 1.56], [10.131, 0.956, 6.685], [1.781, 10.46, 8.381], [7.476, 8.619, 10.131]], "Ta": [[4.114, 5.102, 7.343], [5.808, 2.41, 5.026], [5.196, 7.764, 4.395], [3.873, 3.763, 10.124], [9.502, 3.836, 5.363], [2.118, 1.448, 0.82]], "Ti": [[7.522, 10.418, 5.13], [6.798, 5.346, 5.088]]}}, "run_times": ["a learned potential's quench at 7 K/ps in LAMMPS, 4 melts to a run, 4 runs (397 to 400 atoms): 3,962 to 4,023 s each on 4 vCPUs (AMD EPYC).", "a learned potential's quench of 6 small cells in LAMMPS (80 atoms): 267 s on 4 vCPUs (AMD EPYC).", "r²SCAN relaxation, 6 runs (80 atoms): 61 to 146 s each on 16 vCPUs (AMD EPYC).", "r²SCAN single point, 6 runs (80 atoms): 8 to 13 s each on 16 vCPUs (AMD EPYC).", "HSE06 single point, 6 runs (80 atoms): 22 to 55 s each on 16 vCPUs (AMD EPYC)."]}